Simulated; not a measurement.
{"film": "amorphous In–Sn oxide (In:Sn = 9:1)", "defect": "an oxygen vacancy", "series": "Oxygen vacancies in amorphous In–Sn oxide (In:Sn = 9:1), from site to site", "method": "Plane-wave PAW DFT in our DFT code, at the one k-point (¼, ¼, ¼) and at the film's own fixed lattice. r²SCAN found the structures, with the middle of a smooth cutoff at 330 eV in the searches and then at 540 eV. HSE06, DD-PBE0 and HISS are single points at those structures, at 510 eV. DD-PBE0 has 1/ε∞ = 0.242 of exact exchange, by the film's calculated ε∞, and HISS is a double range-separated hybrid. An even number of electrons was relaxed without spin, and then tested for a lower magnetic state in r²SCAN, but in the hybrids only at saddles with a narrow gap. \"HSE06, relaxed\" is no single point, but has each structure converged again in HSE06. At each charge DFT relaxed starting structures about the site, and for a full shell that stayed there a learned potential proposed more. The lowest form at the site was taken, which needn't be the lowest in the cell. Where hops were searched, it then settled, step by step, into any lower minimum that it reaches with its electrons kept, either over less than 0.2 eV or, if that minimum is no hop away, by a way no higher than its lowest hop. Values are for the settled form unless they say otherwise. A vacancy lies at that O site of the perfect film which is left over when all O are matched to those by the least movement, so it can move while trapped electrons stay on some of the same metals. An ionised one often settles at another site, and its main level then includes that move. Annealing, which wasn't done, would let an ionised one find lower sites and the glass close up further about it, and so raise its levels. Where no other start held two electrons, some moved metals or an O by 1 to 3 Å to make room for them, and how fast such a form arises is unknown. A hop moves an O or H by over 1.5 Å to another site, or changes what an H is bonded to. It keeps any trapped electrons at every minimum and saddle on its way, and in r²SCAN has a barrier back of at least 0.15 eV. Its barrier is r²SCAN's highest saddle over the start, with no zero-point energy or correction for images. Where it has several, those within 0.1 eV of that one were tested too, and some lower ones, as where its prefactor is large. Its rate adds the waiting time over any of them that lengthens the wait by a quarter or more in some method. An untested one may still be the slowest. A rate is along that one way, and counts no time in any minimum but the start. A hop's end may fall further. A single hop may be undone, so these aren't the activation energies of diffusion. Climbing-image nudged elastic bands (NEBs) ran towards the likeliest neighbouring minima. A saddle was sought at each hump, and any that converged was relaxed down both sides, until saddles, or NEBs with no hump, joined the two ends, or a few rounds had run. The lowest hops found are given, with each sort of end in turn. Rates are from harmonic transition-state theory with quantum modes and no thermal expansion, times Skodje and Truhlar's tunnelling factor for a parabolic barrier. A prefactor is one saddle's rate divided by exp(−barrier/kT), so it includes the zero-point energy, which the barrier leaves out. Every method's rate has r²SCAN's prefactor, in which any other mode within 15 cm⁻¹ of zero counts as 15. The modes are the whole cell's, at the lower cutoff. Structures and charges are r²SCAN's. A metal counts as bonded to O and to H within 2.65 and 2.45 Å for In and 2.6 and 2.35 Å for Sn. A bond to O is broken or made if it passes that by 0.15 Å on both sides. Coordinates are in Å from the O, the vacant site, the H or the middle of two H.", "film's_making": "The film is modelled by 6 cubic and periodic cells of 153 atoms, with no surface and no hydrogen of their own. They're fully oxidised (In at +3, Sn at +4), so no cation dopes them, and they have no carriers. A learned potential cooled each from a melt, at 30 K/ps from 1,900 to 700 K, at no pressure. Its cations began mixed at random, and cells so small can't show whether they would separate. 6 more of this film's cells were dropped for beginning to crystallise. r²SCAN relaxed the cells to zero pressure, though a cube keeps a shear stress, mostly of 1 to 2 GPa, and aged them: it put a vacancy (neutral, and +2) or a proton at each O, or a hydride beside each metal atom, relaxed, undid that and relaxed again, and kept forms that were over 0.04 eV lower with no O–O or metal–metal bond. A wider search can still find lower ones. A sputtered or ALD film isn't made so, and its structure may differ.", "known_errors": "A random sample of defects was repeated, across some tens of amorphous oxides of In or Sn with various other cations. At the same structures, 55 r²SCAN barriers differed in VASP by 0.04 eV (root mean square; 5% of their mean). Against the RPA at the same structures, 227 barriers differed by 14% of their mean in r²SCAN, 8% in HSE06, 7% in DD-PBE0 and 18% in HISS (root mean squares). On average r²SCAN's were 7% lower, and HISS's 7% higher. The following tests are of the same methods in amorphous In–Ga–Zn oxides, and not in this film. At 34 sites r²SCAN's search was repeated with twice the effort and another seed. Of their 50 lowest barriers, 37 stayed within 0.05 eV. The rest moved by a median of 24%, and three several-fold, mostly as the defect began in another form. At the full cutoff and with opposite finite differences, 12 hops' r²SCAN prefactors moved by 0.08 of a decade (root mean square; 20%), but the harmonic approximation itself wasn't tested. Converged again in cells eight times as large, in r²SCAN at the lower cutoff, 61 barriers moved by 0.10 eV (root mean square; 12% of their mean), and most where the defect rearranges the film widely. Nine more had saddles whose filled level lay over r²SCAN's conduction edge or within 0.3 eV of it, and at least four of those ionised. Even with their electrons kept at the defect, the nine fell by 25% on average (17% in HSE06 at those structures), and two by over 75%. ", "lab_check": "Nothing that this method gives for defects in this film has been checked against measurements. Against six measured amorphous oxides with Sn or Mg, HSE06's gaps were on average 31% too narrow, and HISS's and DD-PBE0's 12 and 15% off (root mean squares). What follows is of the same method in oxides of In, Ga and Zn alone. We found no measured barrier or rate that is known to be this defect's, so these values are unchecked. Models of films' anneals and transistors' drift that were built on like calculations have missed their tests against measurements.", "cell": {"atoms": "In54 Sn6 O93", "side_Å": 12.66, "film's_density_g/cm³": 6.94}, "site": "cell 1, site 65 (In3Sn), an O that was chosen at random, apart from its cell's others", "charges": [{"charge": "+2", "start": {"vacant_O_site_in_the_perfect_film": {"its_metals_(and_how_many_O_each_has)": "Sn at 2.08 Å (6 O), In at 2.25 Å (6 O), In at 2.34 Å (6 O), In at 2.35 Å (6 O)", "Bader_charge_e": -1.32, "electron's_potential_energy_over_the_mean_at_O_eV": -0.03}}, "search": "13 relaxations at neighbouring places, 22 NEBs and 25 saddles", "hops": [{"hop": "the vacancy moves", "saddles_on_the_way": 1, "at_the_highest": "a rearrangement on the way", "film's_change": {"furthest_move": "O by 1.92 Å", "move_over_0.5_Å": "2 O and 1 Sn", "bonds_broken": "3 In–O", "bonds_made": "3 In–O and 1 Sn–O"}, "saddle": {"its_unstable_mode_moves_most": "O", "moving_O's_metals": "Sn at 2.15 Å (6 O), In at 2.19 Å (6 O), In at 2.57 Å (6 O)", "atoms_within_3.5_Å_of_the_moving_O_xyz": "O 0.00 0.00 0.00; Sn 0.33 -0.78 -1.98; In -0.79 0.32 2.02; In -2.00 0.96 -1.29; In 2.43 -0.09 1.37; O -0.27 1.09 -2.59; O -1.73 -1.04 -2.06; In 0.31 -2.85 0.64; O -0.69 -1.91 2.15; O 0.96 -2.60 -1.40; O 1.09 0.01 3.04; O 2.17 0.00 -2.53; O -0.45 2.44 2.32; O -2.78 -0.43 1.94; O 2.34 -2.40 1.00", "imaginary_wavenumber_cm⁻¹": 131}, "end": {"metals_about_the_emptied_site": "In4"}, "end_over_the_start_eV": {"r²SCAN": 0.22, "HSE06": 0.31, "DD-PBE0": 0.31, "HISS": 0.41, "HSE06, relaxed": 0.29}, "barrier_eV": {"r²SCAN": 0.43, "HSE06": 0.52, "DD-PBE0": 0.52, "HISS": 0.64, "HSE06, relaxed": 0.52}, "barrier's_range_across_methods": {"eV": 0.22, "percent_of_their_mean": 42}, "zero-point_change_eV": -0.05, "rates": {"100 °C": {"prefactor_THz": 130.0, "log10_of_the_rate_per_second": {"r²SCAN": 8.3, "HSE06": 7.0, "DD-PBE0": 7.1, "HISS": 5.4, "HSE06, relaxed": 7.1}, "range_in_decades": 3.0}, "250 °C": {"prefactor_THz": 110.0, "log10_of_the_rate_per_second": {"r²SCAN": 9.9, "HSE06": 9.0, "DD-PBE0": 9.0, "HISS": 7.8, "HSE06, relaxed": 9.1}, "range_in_decades": 2.1}, "400 °C": {"prefactor_THz": 100.0, "log10_of_the_rate_per_second": {"r²SCAN": 10.8, "HSE06": 10.1, "DD-PBE0": 10.1, "HISS": 9.2, "HSE06, relaxed": 10.1}, "range_in_decades": 1.6}}}, {"hop": "the vacancy moves", "saddles_on_the_way": 1, "film's_change": {"furthest_move": "O by 2.37 Å", "move_over_0.5_Å": "2 O", "bonds_broken": "3 In–O", "bonds_made": "3 In–O and 1 Sn–O"}, "saddle": {"its_unstable_mode_moves_most": "O", "moving_O's_metals": "In at 2.05 Å (5 O), In at 2.14 Å (5 O), In at 2.23 Å (6 O)", "atoms_within_3.5_Å_of_the_moving_O_xyz": "O 0.00 0.00 0.00; In 0.45 -1.59 -1.21; In -0.89 1.93 0.25; In 0.22 -0.24 2.20; O 1.56 1.38 1.61; O -2.65 0.71 0.12; In 2.51 1.13 -0.34; O 2.52 -1.15 -0.89; O 1.17 -2.14 1.63; In -2.52 -1.52 0.02; O -1.21 1.42 2.36; O -1.62 -2.07 -1.78; O -1.71 -1.61 2.18; O -0.62 2.70 -1.63", "imaginary_wavenumber_cm⁻¹": 115}, "end": {"metals_about_the_emptied_site": "In4"}, "end_over_the_start_eV": {"r²SCAN": -0.41, "HSE06": -0.26, "DD-PBE0": -0.27, "HISS": -0.08, "HSE06, relaxed": -0.27}, "barrier_eV": {"r²SCAN": 0.51, "HSE06": 0.61, "DD-PBE0": 0.61, "HISS": 0.73, "HSE06, relaxed": 0.62}, "barrier's_range_across_methods": {"eV": 0.23, "percent_of_their_mean": 37}, "zero-point_change_eV": -0.05, "rates": {"100 °C": {"prefactor_THz": 47.0, "log10_of_the_rate_per_second": {"r²SCAN": 6.8, "HSE06": 5.4, "DD-PBE0": 5.5, "HISS": 3.8, "HSE06, relaxed": 5.3}, "range_in_decades": 3.0}, "250 °C": {"prefactor_THz": 41.0, "log10_of_the_rate_per_second": {"r²SCAN": 8.7, "HSE06": 7.7, "DD-PBE0": 7.8, "HISS": 6.6, "HSE06, relaxed": 7.7}, "range_in_decades": 2.2}, "400 °C": {"prefactor_THz": 39.0, "log10_of_the_rate_per_second": {"r²SCAN": 9.8, "HSE06": 9.0, "DD-PBE0": 9.0, "HISS": 8.1, "HSE06, relaxed": 9.0}, "range_in_decades": 1.7}}}, {"hop": "the vacancy moves", "saddles_on_the_way": 1, "film's_change": {"furthest_move": "O by 2.94 Å", "move_over_0.5_Å": "4 O and 1 Sn", "bonds_broken": "4 In–O", "bonds_made": "5 In–O"}, "saddle": {"its_unstable_mode_moves_most": "O", "moving_O's_metals": "Sn at 1.99 Å (5 O), In at 2.23 Å (6 O), In at 2.48 Å (6 O)", "atoms_within_3.5_Å_of_the_moving_O_xyz": "O 0.00 0.00 0.00; Sn 1.43 0.03 -1.38; In -0.91 2.01 -0.32; In 1.15 -1.74 1.34; O 0.70 1.89 -1.81; O 2.08 -1.71 -0.59; O -0.89 -2.53 0.98; In -2.18 -1.97 -0.58; O 0.36 -0.79 2.98; O -0.15 2.74 1.46; O -2.91 1.40 0.10; O -0.62 -2.66 -2.15; In 0.02 1.53 3.13", "imaginary_wavenumber_cm⁻¹": 73}, "end": {"metals_about_the_emptied_site": "In3Sn"}, "end_over_the_start_eV": {"r²SCAN": 0.05, "HSE06": 0.07, "DD-PBE0": 0.07, "HISS": 0.1}, "barrier_eV": {"r²SCAN": 0.51, "HSE06": 0.51, "DD-PBE0": 0.51, "HISS": 0.55, "HSE06, relaxed": 0.51}, "barrier's_range_across_methods": {"eV": 0.04, "percent_of_their_mean": 9}, "zero-point_change_eV": -0.01, "rates": {"100 °C": {"prefactor_THz": 14.0, "log10_of_the_rate_per_second": {"r²SCAN": 6.3, "HSE06": 6.2, "DD-PBE0": 6.2, "HISS": 5.7, "HSE06, relaxed": 6.3}, "range_in_decades": 0.6}, "250 °C": {"prefactor_THz": 14.0, "log10_of_the_rate_per_second": {"r²SCAN": 8.2, "HSE06": 8.2, "DD-PBE0": 8.2, "HISS": 7.8, "HSE06, relaxed": 8.3}, "range_in_decades": 0.4}, "400 °C": {"prefactor_THz": 14.0, "log10_of_the_rate_per_second": {"r²SCAN": 9.3, "HSE06": 9.3, "DD-PBE0": 9.3, "HISS": 9.0, "HSE06, relaxed": 9.4}, "range_in_decades": 0.3}}, "notes": ["At the end, relaxing in HSE06 led to another structure, with a move of 1.2 Å, so that has no value."]}]}, {"charge": "0", "start": {"vacant_O_site_in_the_perfect_film": {"its_metals_(and_how_many_O_each_has)": "Sn at 2.08 Å (6 O), In at 2.25 Å (6 O), In at 2.34 Å (6 O), In at 2.35 Å (6 O)", "Bader_charge_e": -1.32, "electron's_potential_energy_over_the_mean_at_O_eV": -0.03}, "trapped_electrons": {"of_the_highest_filled_level": "Sn with 4 O has 29% (and gains 0.98 e)"}}, "search": "14 relaxations at neighbouring places, 10 NEBs and 14 saddles", "ionising": "It can give electrons to the conduction band. In r²SCAN the lowest such way found has its top 0.12 eV over the start. That is only an upper bound, and has no rate, since the band lies well over its true edge at this k-point.", "hops": "None with a converged saddle and its electrons trapped all the way was found within about 3.5 eV, which doesn't show that there is none.", "notes": ["The search went on past any minimum in which its electrons stayed on the same two metals, or in the same lone pair of a Sn, Sb or Ge, and counted that as its own site."]}], "note_on_the_runs": "A run of rough relaxations has up to four, with the time of all and the steps of the longest.", "run_times": ["rough r²SCAN relaxations of a search, in our DFT code, 8 runs (152 atoms): 141 to 552 s each on 4 vCPUs (AMD EPYC, Intel Xeon).", "rough r²SCAN bands, with their saddles and descents, in our DFT code, 32 runs (152 atoms): 244 to 4,991 s each on 4 vCPUs (AMD EPYC, AMD EPYC 9755, Intel Xeon).", "r²SCAN saddle search and single point, in our DFT code, 4 runs (152 atoms): 180 to 539 s each on 8 vCPUs (AMD EPYC, Intel Xeon).", "single points in HSE06, DD-PBE0, HISS, with the search for lower states, in our DFT code, 6 runs (152 atoms): 35 to 36 s each on one H100.", "HSE06 saddle search and single point, in our DFT code, 3 runs (152 atoms): 25 to 26 s each on one H100.", "r²SCAN relaxation and single point, in our DFT code, 3 runs (152 atoms): 187 to 229 s each on 8 vCPUs (AMD EPYC, Intel Xeon).", "HSE06 relaxation and single point, in our DFT code, 3 runs (152 atoms): 20 to 23 s each on one H100.", "the whole cell's rough r²SCAN force constants, by finite differences, in our DFT code, 4 runs (152 atoms): 135 to 140 s each on one H100."]}